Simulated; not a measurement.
{"step": "ZnCl2* → ZnCl* + Cl*", "face": "Cu(111)", "method": "r²SCAN+rVV10 single points in two plane-wave PAW programs, our DFT code and VASP 6.6.1 (at 600 eV, mostly on its GW or hard potentials, with real-space projectors and from a rough start in RPBE), on a saddle and the minima on its two sides, as rev-vdW-DF2 made them from a learned potential's path. They share the slab of 64 atoms, the k-mesh and the smearing. Both values are without spin, so that they can be compared. rev-vdW-DF2 found no moment at the saddle, though r²SCAN may have a lower, magnetic state. The minima needn't be the lowest states of the reactants and products, and a star marks what is adsorbed. This tests the programs, and says nothing of the functional's own error.", "bonded": {"before": "Zn to 3 Cu; Cl to 1 Cu", "top": "Zn to 3 Cu; Cl to 1 Cu", "after": "Zn to 3 Cu; Cl to 3 Cu"}, "top_above_the_minimum_before_it_eV": {"our DFT code": -0.005, "VASP": -0.005, "difference": "0.000 eV, of values near zero"}, "top_above_the_minimum_after_it_eV": {"our DFT code": 0.355, "VASP": 0.356, "difference": "0.001 eV, 0.3% of their mean size"}, "run_times": ["r²SCAN+rVV10 single point on a slab in our DFT code, with a search for lower electronic states, 3 runs (67 atoms): 232 to 404 s each on 16 vCPUs (AMD EPYC)."]}